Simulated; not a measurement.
{"formula": "Ra3Nb2O2(PO4)4", "space_group": "P-1", "property": "orbital make-up of the electronic states", "method": {"name": "r²SCAN, with Löwdin's projections of the states", "program": "our DFT code", "known_error": "In our tests on 61 crystals, our DFT code and VASP agreed within 0.05 eV on a centre and 1 point on a share nine times in ten, but another choice of orbitals often changes a share by 10 to 60% of itself, and typically moves a centre by 0.1 eV, or by 0.3 for an early metal's d and 0.7 for a metal's p."}, "notes": ["Our DFT code projects the states on free atoms' orbitals, made orthogonal by Löwdin's method, and our own script averages over energy, so counts and shares are approximate.", "A shell's centre is the mean energy of the middle 80% of its filled states, over all its element's atoms, and its marks are the means around their 10% and 90% points. Its count includes its share of the bonds, so a formally empty shell has one too.", "What a shell has below the lowest energy that is counted, as in the 2s bands of N, O and F, is left out, so its count can be short.", "Energies are from the valence-band top, and states are counted down to −12 eV. A shell may have gaps between its marks, so its centre is a mean and needn't be a level. Weight in a distant band can pull a mark far out, and the centre too.", "The shares of the highest filled and the lowest empty state are means over any states that are degenerate with them. Those within 0.3 eV can differ, since a flatter band nearby can outweigh that state.", "The rest of the states lies in shells that aren't named, such as most elements' outer s, or in no orbital, as between the atoms. Most metals' empty p shells aren't projected on, so their neighbours' counts and shares take in part of that weight.", "The empty d shell of Ra is projected on for the shares, and not for the counts.", "The d shell of Ra is wide enough to take in part of the neighbours' states, so its weight in the filled states can be too high.", "The values leave out spin–orbit coupling.", "The remaining notes are on the crystal's structure and ground state.", "Nearly all the compounds of Ra from which the hull is built are copies of like elements' compounds, so a missing competing phase is likelier than usual.", "In a wide-gap oxide of Ti, V, Nb, Ta, Mo or W, the gap in r²SCAN is typically 0 to 15% below the measured edge of absorption, by our tests."], "structure": {"cell": {"a": 4.935, "b": 9.171, "c": 9.778, "alpha": 88.45, "beta": 78.44, "gamma": 78.53}, "sites": [["Ra", "1a", 0, 0, 0], ["Ra", "2i", 0.4368, 0.7797, 0.4128], ["Nb", "2i", 0.2519, 0.6063, 0.7744], ["P", "2i", 0.1865, 0.6314, 0.1363], ["P", "2i", 0.2966, 0.1388, 0.2837], ["O", "2i", 0.0054, 0.754, 0.2342], ["O", "2i", 0.029, 0.199, 0.2206], ["O", "2i", 0.0523, 0.4933, 0.1338], ["O", "2i", 0.2128, 0.0946, 0.4348], ["O", "2i", 0.2569, 0.6871, 0.9873], ["O", "2i", 0.2486, 0.5528, 0.6044], ["O", "2i", 0.4532, 0.2707, 0.2847], ["O", "2i", 0.4652, 0.5752, 0.1911], ["O", "2i", 0.4725, 0.0107, 0.1901]], "relaxed_in": "r²SCAN", "starting_structure": "a guess, made by putting other elements into another crystal's structure, with its cell estimated from like compounds, by learned potentials and a fit to DFT's volumes"}, "values": {"filled_shells": {"Nb 4d": {"electrons_per_atom": 2.6, "centre_eV": -3.73, "lower_mark_eV": -7.3, "upper_mark_eV": -1.4}, "P 3p": {"electrons_per_atom": 1.0, "centre_eV": -4.72, "lower_mark_eV": -6.6, "upper_mark_eV": -2.1}, "O 2p": {"electrons_per_atom": 5.0, "centre_eV": -2.41, "lower_mark_eV": -6.0, "upper_mark_eV": -0.4}}, "shares_within_0.3_eV_of_the_valence_band_top_percent": {"O 2p": 96, "Ra 6d": 1, "the rest": 2}, "shares_within_0.3_eV_of_the_conduction_band_bottom_percent": {"Nb 4d": 73, "O 2p": 19, "P 3p": 3, "Ra 6d": 1, "the rest": 5}, "shares_of_the_highest_filled_state_percent": {"O 2p": 98, "the rest": 1}, "shares_of_the_lowest_empty_state_percent": {"Nb 4d": 74, "O 2p": 16, "P 3p": 4, "Ra 6d": 1, "the rest": 6}}, "ground_state": {"method": "r²SCAN", "program": "our DFT code", "energy_above_hull_meV_per_atom": 0, "magnetic_order": "none"}, "run_times": {"this_property": ["Our DFT code, r²SCAN single point with density of states, 2 runs (27 atoms, 54 k-points, 504-point k-mesh for the density of states): 1.7 to 2.4 min each on 16 vCPUs (Intel Xeon).", "Of these, the runs added for the analysis of the shells (methods run: r²SCAN) used 38 vCPU-minutes.", "Of these, the runs added for the analysis of the band edges (methods run: r²SCAN) used 28 vCPU-minutes.", "A calculation may also rest on runs that weren't added for it."]}}